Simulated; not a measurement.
{"formula": "WMoBe4", "space_group": "P-3m1", "property": "Bader charges", "method": {"name": "r²SCAN, with Bader's analysis of the density", "program": "our DFT code", "known_error": "In our tests on over 100 crystals, our DFT code's and VASP's mean charges of an element differed by 0.01 e in the median, and by about 0.3 e at most, in perchlorates, where our DFT code's match a calculation with all the electrons."}, "notes": ["Sites are numbered by element in the order of the structure's list, and are given only where an element's atoms differ by 0.05 e or more.", "A Bader charge is not an oxidation state: in a salt it's usually smaller, and in an alloy it also counts how the atoms share the space.", "Our own script averages the atoms' charges, and gives any maximum of the density on a bond between two like atoms of a non-metal or metalloid to those atoms.", "Electrons between the atoms, as in an electride, count as an atom's unless the density has a maximum there.", "The values leave out spin–orbit coupling."], "values": {"mean_charges_e": {"W": -1.74, "Mo": -0.52, "Be": 0.56}, "charges_of_unlike_sites_e": {"Be1": 0.97, "Be2": 0.49, "Be3": 0.51}, "mean_basin_volumes_Å3": {"W": 22.2, "Mo": 17.5, "Be": 5.6}}, "structure": {"cell": {"a": 4.439, "c": 7.298}, "sites": [["W", "2d", "1/3", "2/3", 0.0634], ["Mo", "2d", "1/3", "2/3", 0.4374], ["Be", "1a", 0, 0, 0], ["Be", "1b", 0, 0, 0.5], ["Be", "6i", 0.17, 0.83, 0.7512]], "relaxed_in": "r²SCAN", "starting_structure": "a guess, made by putting other elements into another crystal's structure, and relaxing or resizing it with learned potentials"}, "ground_state": {"method": "r²SCAN", "program": "our DFT code", "energy_above_hull_meV_per_atom": 0, "magnetic_order": "none"}, "run_times": {"this_property": ["Our DFT code, r²SCAN single point with Bader charges (12 atoms, 847 k-points): 4.2 min on 4 vCPUs (Intel Xeon)."]}}